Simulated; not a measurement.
{"reaction": "SnHCl3 + H2 → SnH2Cl2 + HCl", "what": "Hydrogenolysis in the gas: one H of H2 takes the place of Cl on Sn, and that leaves with the other.", "about": "One reaction of two uncharged molecules in the gas. The first is a precursor for atomic layer or chemical vapour deposition, a fragment of one or the product of its earlier exchanges, and the other a co-reactant, etchant, by-product or radical that it may meet. Such reactions run where doses overlap, and are only analogues of those on a surface. The reaction was listed by rule, so the same pair may react faster in another way, and its molecules may never have been made. Each is taken as a monomer, though some, such as BH3 and many of Al's, dimerise. Formulas show which atoms are joined, and no multiple bonds.", "method": {"program": "PySCF 2.15.1, in Gaussian basis sets with density fitting. Elements beyond Kr have scalar-relativistic core potentials, and lighter ones no relativity.", "search": "The learned potential OrbMol-v2 searched each molecule's shapes, conformers and spins. It sought the path from random guesses with the bonds half made, and by drawing the free molecules together, and followed each saddle down on both sides. Isomers of one complex are taken to interconvert freely.", "structures": "The lowest few forms of each molecule and the lowest path's saddles were relaxed in ωB97X-D3(BJ), in def2-TZVP with def2-SVP on C and H. So were that path's intermediates, and the reactants' complex and the deepest one where the potential binds them by over 34 kJ/mol, in one whole spin. That functional also gave the harmonic vibrations (by finite differences), the dipoles, the Mayer bond orders and the Hirshfeld charges, whose free atoms are spherical, spin-restricted Hartree–Fock ones.", "energies": "Single points on those structures in def2-TZVPD, with no counterpoise correction. ωB97M-V is the main method, and each molecule has the spin that is lowest in it. Open shells are unrestricted, and so is a singlet saddle, pair's complex or molecule with a partly filled d shell, where ωB97X-D3(BJ) finds that lower. Those states were tested for stability only in that functional, from which the others start. The d⁰ molecules of Cr, Ru and Os were tested too, unless a doubt says otherwise, but are taken as open shells only where all four functionals prefer that by 8 kJ/mol or more, since exact exchange favours it. Other singlet molecules are restricted and untested. r²SCAN has no exact exchange, and usually puts barriers too low. Spin–orbit coupling is left out, but for the levels of free O, OH and halogen atoms, which are from separate first-order PBE0 runs in our DFT code.", "CCSD(T)": "On restricted Hartree–Fock orbitals with a frozen core, in def2-TZVPP, plus MP2's change on going to def2-QZVPP. It isn't extrapolated to a complete basis. Transition metals' outer s and p shells, and the d shells of Ga to Br and In to I, are correlated in these valence bases with no counterpoise correction, which overbinds their saddles and complexes (by up to 26 kJ/mol, or 39%, in a few tests in MP2).", "thermal_terms": "Ideal gases at 1 bar, of rigid rotors with unscaled harmonic vibrations, each in one conformer. The entropy of modes under about 100 cm⁻¹ is damped by Grimme's formula. All the methods share these terms.", "rates": "Transition-state theory from the free reactants over each saddle, with Eckart's tunnelling. That is in series with their meeting, as hard spheres 5 Å across, and with the products' parting, by detailed balance with such a meeting (or for a single product, with its falling apart at kT/h). They're forward rates, in the limit of high pressure, with any complex in a steady state. An error of 10 kJ/mol changes one eightfold at 300 °C. The shared entropies' error can be tenfold too, and isn't in the spread."}, "known_errors": ["Against measurements on small molecules, ωB97M-V missed three of our five marks. Its reaction enthalpies are off by 7 kJ/mol on average (8%) in 27 cases with no transition metal, which passed, and by 20 (24%) in 14 with one, which missed. Its 16 rates of abstraction are off threefold on average, which passed. Its 12 other rates are off twentyfold, and their changes between like cases by 106%, which missed. The worst are its only two of transition metals: Ti(NMe2)4 with NH3 is ten million times too slow, for no known reason, and Fe(CO)4 with H2, which changes spin, 20,000 times too fast. Its 20 activation energies are off by 7 kJ/mol (42%), which missed. In that order CCSD(T), which lacks that Ti case, is off by 6%, 16%, elevenfold, eightfold and 21%. Four more cases have no calculated rate. Nearly all the rates are of silanes and germanes, and none is of Mo, W, Ru, Rh or Ir, nor of an exchange between centres, a silylation, an addition to an oxo or a transfer of O.", "In 47 random cases with a rate, most of them small, a separate search from other random starts gave one over ten times higher in 1 (2%), by 300,000 times, and over ten times lower in 2.", "DFT refines only the potential's lowest saddle for a stage, unless that fails. "], "molecules": {"SnHCl3": {"spin": "singlet", "reacting_bonds": ["Sn–Cl 2.29 Å, order 1.01"], "charges_e": ["Sn +0.55"], "dipole_D": 2.09, "symmetry_number": 3}, "H2": {"spin": "singlet", "reacting_bonds": ["H–H 0.76 Å, order 1.00"], "dipole_D": 0.0, "symmetry_number": 2}, "SnH2Cl2": {"spin": "singlet", "reacting_bonds": ["Sn–H 1.69 Å, order 0.93"], "charges_e": ["Sn +0.52"], "dipole_D": 2.67, "symmetry_number": 2}, "HCl": {"spin": "singlet", "reacting_bonds": ["H–Cl 1.28 Å, order 0.99"], "dipole_D": 1.26, "symmetry_number": 1}}, "reaction_enthalpy_at_298_K_kJ_mol": {"ωB97M-V": 64.6, "PW6B95-D3(BJ)": 68.9, "PBE0-D3(BJ)": 64.7, "r²SCAN-D4": 72.2, "CCSD(T)": 67.5, "range": "7.6 kJ/mol, 11% of their mean size", "signs": "agree"}, "of_which_zero_point_kJ_mol": 6.5, "reaction_entropy_at_298_K_J_mol_K": 26.8, "ωB97M-V_reaction_free_energy_at_1_bar_kJ_mol": {"100 °C": 54.5, "200 °C": 51.9, "300 °C": 49.4, "400 °C": 47.1}, "paths": [{"whole_spin": "singlet", "tries": 192, "path": "The lowest found. A lower one may exist.", "stages": [{"saddle_between": "the reactants' complex and the products' complex, by descents in DFT", "imaginary_mode_cm-1": "1141i", "enthalpy_over_the_free_reactants_at_298_K_kJ_mol": {"ωB97M-V": 187.8, "PW6B95-D3(BJ)": 182.2, "PBE0-D3(BJ)": 169.3, "r²SCAN-D4": 167.5, "CCSD(T)": 192.1, "range": "24.6 kJ/mol, 14% of their mean size", "signs": "agree"}, "of_which_zero_point_kJ_mol": 7.0, "entropy_at_298_K_J_mol_K": -102.4, "parting": ["Sn–Cl 2.66 Å, order 0.54", "H–H 0.97 Å, order 0.42"], "forming": ["Sn–H 1.92 Å, order 0.45", "H–Cl 1.64 Å, order 0.36"], "other_bonds_between_the_two": ["Sn–H 2.09 Å, order 0.17"], "charge_on_the_first_reactants_atoms_e": -0.06, "structure_Å": "Sn 0.00 0.00 0.00; Cl 2.61 0.51 -0.09; Cl -1.83 -1.33 -0.52; Cl -0.47 1.92 -1.14; H 0.11 -0.05 1.68; H 1.01 -1.22 -1.08; H 1.79 -0.69 -0.83"}]}], "rates": {"°C": [100, 200, 300, 400], "log10_rate_constant_cm3_per_molecule_and_s": {"ωB97M-V": [-37.7, -32.1, -28.5, -25.9], "PW6B95-D3(BJ)": [-36.9, -31.5, -28.0, -25.5], "PBE0-D3(BJ)": [-35.1, -30.1, -26.8, -24.5], "r²SCAN-D4": [-34.8, -29.9, -26.6, -24.3], "CCSD(T)": [-38.3, -32.6, -28.9, -26.3], "range": [3.5, 2.7, 2.3, 2.0]}, "ωB97M-V_log10_chance_per_collision": [-28.8, -23.4, -19.8, -17.2], "ωB97M-V_limited_at_300_°C_by": "a saddle", "ωB97M-V_tunnelling_factor_at_the_highest_saddle": [2.6, 1.8, 1.4, 1.3]}, "run_times": ["search over shapes, conformers and spins, with the learned potential OrbMol-v2, 4 runs (2 to 5 atoms): 10 to 18 s each on 4 vCPUs (AMD EPYC, Intel Xeon).", "ωB97X-D3(BJ) relaxations and vibrations, and single points in four functionals, in PySCF (5 atoms): 115 s on 8 vCPUs (Intel Xeon).", "ωB97X-D3(BJ) relaxations and vibrations, and single points in four functionals, in PySCF, 3 runs (2 to 5 atoms): 8 to 122 s each on 4 vCPUs (AMD EPYC).", "search for a reaction's path, with the learned potential OrbMol-v2, 2 runs (7 atoms): 91 to 276 s each on 16 vCPUs (AMD EPYC).", "ωB97X-D3(BJ) saddle search and vibrations, and single points in four functionals, in PySCF (7 atoms): 502 s on 8 vCPUs (AMD EPYC).", "CCSD(T) in a triple-zeta basis, and MP2 in that and a quadruple-zeta one, in PySCF, 2 runs (5 to 7 atoms): 93 to 197 s each on 8 vCPUs (AMD EPYC).", "CCSD(T) in a triple-zeta basis, and MP2 in that and a quadruple-zeta one, in PySCF, 3 runs (2 to 5 atoms): 4 to 123 s each on 4 vCPUs (AMD EPYC)."]}